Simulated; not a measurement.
{"formula": "V3S2", "space_group": "I4/mmm", "property": "Bader charges", "method": {"name": "r²SCAN+rVV10, with Bader's analysis of the density", "program": "our DFT code", "known_error": "In our tests on over 100 crystals, our DFT code's and VASP's mean charges of an element differed by 0.01 e in the median, and by about 0.3 e at most, in perchlorates, where our DFT code's match a calculation with all the electrons."}, "notes": ["Sites are numbered by element in the order of the structure's list, and are given only where an element's atoms differ by 0.05 e or more.", "A Bader charge is not an oxidation state: in a salt it's usually smaller, and in an alloy it also counts how the atoms share the space.", "Our own script averages the atoms' charges, and gives any maximum of the density on a bond between two like atoms of a non-metal or metalloid to those atoms.", "Electrons between the atoms, as in an electride, count as an atom's unless the density has a maximum there.", "The remaining notes are on the crystal's structure and ground state.", "r²SCAN+rVV10 can give a metal moments that are too large, or that the real one lacks, and can choose the wrong order."], "caution": "The crystal's structure or ground state is in some doubt; see the notes after the results.", "values": {"mean_charges_e": {"V": 0.73, "S": -1.09}, "charges_of_unlike_sites_e": {"V1": 0.52, "V2": 0.83}, "mean_basin_volumes_Å3": {"V": 11.5, "S": 20.1}}, "structure": {"cell": {"a": 3.115, "c": 15.376}, "sites": [["V", "2a", 0, 0, 0], ["V", "4e", 0, 0, 0.4011], ["S", "4e", 0, 0, 0.1603]], "relaxed_in": "r²SCAN+rVV10", "starting_structure": "a guess, made by putting other elements into a known structure and scaling its cell"}, "ground_state": {"method": "r²SCAN+rVV10", "program": "our DFT code", "energy_above_hull_meV_per_atom": 211, "magnetic_order": "antiferromagnetic", "kind_of_order_is_decided_in_this_method": false}, "notes_on_the_results": {"notes": ["The remaining notes are on the crystal's structure and ground state.", "The magnetic order is undecided, since the lowest states are too close to rank with confidence."]}, "run_times": {"this_property": ["Our DFT code, r²SCAN+rVV10 single point with Bader charges (10 atoms, 576 k-points, spin-polarised): 45 s on 16 vCPUs (AMD EPYC)."]}}